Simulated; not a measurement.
{"formula": "Sc4Ni2GaGe4", "space_group": "C2/m", "property": "Bader charges", "method": {"name": "r²SCAN, with Bader's analysis of the density", "program": "our DFT code", "known_error": "In our tests on over 100 crystals, our DFT code's and VASP's mean charges of an element differed by 0.01 e in the median, and by about 0.3 e at most, in perchlorates, where our DFT code's match a calculation with all the electrons."}, "notes": ["Sites are numbered by element in the order of the structure's list, and are given only where an element's atoms differ by 0.05 e or more.", "A Bader charge is not an oxidation state: in a salt it's usually smaller, and in an alloy it also counts how the atoms share the space.", "Our own script averages the atoms' charges, and gives any maximum of the density on a bond between two like atoms of a non-metal or metalloid to those atoms.", "Electrons between the atoms, as in an electride, count as an atom's unless the density has a maximum there."], "structure": {"cell": {"a": 14.511, "b": 3.999, "c": 6.656, "beta": 107.88}, "sites": [["Sc", "4i", 0.3461, 0, 0.0652], ["Sc", "4i", 0.4147, 0, 0.6214], ["Ni", "4i", 0.2229, 0, 0.6204], ["Ga", "2a", 0, 0, 0], ["Ge", "4i", 0.068, 0, 0.6648], ["Ge", "4i", 0.1946, 0, 0.2431]], "relaxed_in": "r²SCAN", "starting_structure": "a guess, made by putting other elements into another crystal's structure, and relaxing or resizing it with learned potentials"}, "values": {"mean_charges_e": {"Sc": 1.52, "Ni": -0.49, "Ga": -0.55, "Ge": -1.14}, "charges_of_unlike_sites_e": {"Ge1": -1.21, "Ge2": -1.07}, "mean_basin_volumes_Å3": {"Sc": 11.4, "Ni": 14.4, "Ga": 22.2, "Ge": 21.8}}, "ground_state": {"method": "r²SCAN", "program": "our DFT code", "energy_above_hull_meV_per_atom": 4, "magnetic_order": "none"}, "run_times": {"this_property": ["Our DFT code, r²SCAN single point with Bader charges (11 atoms, 540 k-points): 21 s on 16 vCPUs (AMD EPYC)."]}}